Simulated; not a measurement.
{"series": "Selective deposition: MoCl₅ [molybdenum pentachloride] on a layer of C₆H₆ [benzene] on each surface", "what_changes": "the surface", "about": "These values are gathered from the members' own records, and the series may have further members that aren't given here. A pair of members is compared in the methods that have both. The methods disagree on it if two put it in opposite orders, each by more than any stated margin, and it's otherwise too close to tell if one is within that margin. Signs are counted likewise. A percentage is null where the mean size is within the margin. Agreement between methods doesn't show that they're right.", "quantities": [{"quantity": "the whole precursor's adsorption energy on the full layer, in eV", "methods_and_checks": ["Plane-wave PAW DFT on slabs in the DFT code. Learned potentials proposed the structures, r²SCAN+rVV10 converged them, and any other method is a single point on those. Energies have no zero-point terms. Each member has the fastest of its searched reactions, by transition-state theory at 250 °C and 10 Pa, so the sort can change along the series. A product can fall back until its by-product leaves, or until a further step uses it up, which is assumed to take a second. An H atom that splits off an arriving molecule on a metal is assumed not to return. The layer is one packing in a small periodic cell, on an ideal slab, and a missing molecule repeats in every cell. A real layer has a range of gaps, and boundaries and dirt, and can spread aside to make room. A co-reactant can also change it, as by hydrolysing a silane's remaining ligands. So these numbers don't say whether a real film grows. No barrier in a layer has been checked against a measurement. Forty cases on layers were searched again, from another seed and with twice the effort. In r²SCAN+rVV10, 76 bound states moved by 0.06 eV on average (5% of the binding), and three were lower by 0.2 to 0.9 eV. 126 reactions' tops moved by 0.15 eV (13% of their mean distance from the gas's level): 12 were lower by 0.2 to 1.3 eV, and 14 higher by 0.2 to 1.0. So the fastest rate at 250 °C moved over a hundredfold on 17 of 75 faces. Both searches share their potentials and their rules for sites, and can miss the same path. These are calculated steps on ideal slabs, and no forecast of whether or where a film grows, even where the methods agree. A rule that we built on such steps called 22 of 50 published cases of selective deposition rightly (44%), where always saying “no selectivity” gets 25."], "members": [{"member": "bare Mo(110)", "note": "It's held by a transfer of charge, with no bond, and so this depends on its coverage.", "r²SCAN+rVV10": -1.92, "rev-vdW-DF2": -1.45, "optB88-vdW": -1.67}, {"member": "bare W(110)", "note": "It binds more strongly beyond a barrier to its entry. It's held by a transfer of charge, with no bond, and so this depends on its coverage.", "r²SCAN+rVV10": -1.83, "rev-vdW-DF2": -1.44, "optB88-vdW": -1.69}], "agreement": {"margin": 0.1, "all methods": {"on_each_member's_sign": {"agree": 2, "disagree": 0}, "on_each_pair's_order": {"agree": 0, "disagree": 0, "too_close_to_tell": 1}}, "rev-vdW-DF2 against r²SCAN+rVV10": {"on_each_member's_sign": {"agree": 2, "disagree": 0}, "on_each_pair's_order": {"agree": 0, "disagree": 0, "too_close_to_tell": 1}, "mean_difference": 0.43, "mean_absolute_difference_as_percent_of_the_mean_size": 22.9, "mean_absolute_difference_in_changes_between_members_as_percent_of_their_mean_size": null}, "optB88-vdW against r²SCAN+rVV10": {"on_each_member's_sign": {"agree": 2, "disagree": 0}, "on_each_pair's_order": {"agree": 0, "disagree": 0, "too_close_to_tell": 1}, "mean_difference": 0.195, "mean_absolute_difference_as_percent_of_the_mean_size": 10.4, "mean_absolute_difference_in_changes_between_members_as_percent_of_their_mean_size": null}}}, {"quantity": "the whole precursor's adsorption energy on the layer with one molecule missing, in eV", "methods_and_checks": ["Plane-wave PAW DFT on slabs in the DFT code. Learned potentials proposed the structures, r²SCAN+rVV10 converged them, and any other method is a single point on those. Energies have no zero-point terms. Each member has the fastest of its searched reactions, by transition-state theory at 250 °C and 10 Pa, so the sort can change along the series. A product can fall back until its by-product leaves, or until a further step uses it up, which is assumed to take a second. An H atom that splits off an arriving molecule on a metal is assumed not to return. The layer is one packing in a small periodic cell, on an ideal slab, and a missing molecule repeats in every cell. A real layer has a range of gaps, and boundaries and dirt, and can spread aside to make room. A co-reactant can also change it, as by hydrolysing a silane's remaining ligands. So these numbers don't say whether a real film grows. No barrier in a layer has been checked against a measurement. Forty cases on layers were searched again, from another seed and with twice the effort. In r²SCAN+rVV10, 76 bound states moved by 0.06 eV on average (5% of the binding), and three were lower by 0.2 to 0.9 eV. 126 reactions' tops moved by 0.15 eV (13% of their mean distance from the gas's level): 12 were lower by 0.2 to 1.3 eV, and 14 higher by 0.2 to 1.0. So the fastest rate at 250 °C moved over a hundredfold on 17 of 75 faces. Both searches share their potentials and their rules for sites, and can miss the same path. These are calculated steps on ideal slabs, and no forecast of whether or where a film grows, even where the methods agree. A rule that we built on such steps called 22 of 50 published cases of selective deposition rightly (44%), where always saying “no selectivity” gets 25."], "members": [{"member": "bare Mo(110)", "r²SCAN+rVV10": -6.58, "rev-vdW-DF2": -6.01, "optB88-vdW": -5.97}, {"member": "bare W(110)", "r²SCAN+rVV10": -5.95, "rev-vdW-DF2": -5.43, "optB88-vdW": -5.34}], "agreement": {"margin": 0.1, "all methods": {"on_each_member's_sign": {"agree": 2, "disagree": 0}, "on_each_pair's_order": {"agree": 1, "disagree": 0}}, "rev-vdW-DF2 against r²SCAN+rVV10": {"on_each_member's_sign": {"agree": 2, "disagree": 0}, "on_each_pair's_order": {"agree": 1, "disagree": 0}, "mean_difference": 0.545, "mean_absolute_difference_as_percent_of_the_mean_size": 8.7, "mean_absolute_difference_in_changes_between_members_as_percent_of_their_mean_size": 7.9}, "optB88-vdW against r²SCAN+rVV10": {"on_each_member's_sign": {"agree": 2, "disagree": 0}, "on_each_pair's_order": {"agree": 1, "disagree": 0}, "mean_difference": 0.61, "mean_absolute_difference_as_percent_of_the_mean_size": 9.7, "mean_absolute_difference_in_changes_between_members_as_percent_of_their_mean_size": 0.0}}}]}